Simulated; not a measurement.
{"formula": "FrAg2AuS2", "space_group": "C2/m", "property": "Bader charges", "method": {"name": "r²SCAN+rVV10, with Bader's analysis of the density", "program": "our DFT code", "known_error": "In our tests on over 100 crystals, our DFT code's and VASP's mean charges of an element differed by 0.01 e in the median, and by about 0.3 e at most, in perchlorates, where our DFT code's match a calculation with all the electrons."}, "notes": ["A Bader charge is not an oxidation state: in a salt it's usually smaller, and in an alloy it also counts how the atoms share the space.", "Our own script averages the atoms' charges, and gives any maximum of the density on a bond between two like atoms of a non-metal or metalloid to those atoms.", "The values leave out spin–orbit coupling.", "The remaining notes are on the crystal's structure and ground state.", "Nearly all the compounds of Fr from which the hull is built are copies of like elements' compounds, so a missing competing phase is likelier than usual.", "r²SCAN+rVV10 puts Cu's and Ag's filled d levels too high, so such a compound's gap is typically 0.6 to 1.1 eV too narrow, and can close."], "values": {"mean_charges_e": {"Fr": 0.83, "Ag": 0.27, "Au": -0.05, "S": -0.66}, "mean_basin_volumes_Å3": {"Fr": 41.0, "Ag": 25.0, "Au": 29.4, "S": 27.1}}, "structure": {"cell": {"a": 10.621, "b": 5.927, "c": 5.552, "beta": 92.31}, "sites": [["Fr", "2a", 0, 0, 0], ["Ag", "4f", 0.25, 0.25, 0.5], ["Au", "2d", 0, 0.5, 0.5], ["S", "4i", 0.3349, 0, 0.211]], "relaxed_in": "r²SCAN+rVV10", "starting_structure": "a guess, made by putting other elements into another crystal's structure, with its cell estimated from like compounds, by learned potentials and a fit to DFT's volumes"}, "ground_state": {"method": "r²SCAN+rVV10", "program": "our DFT code", "energy_above_hull_meV_per_atom": 5, "magnetic_order": "none"}, "run_times": {"this_property": ["Our DFT code, r²SCAN+rVV10 single point with Bader charges (6 atoms, 240 k-points): 77 s on 4 vCPUs (Intel Xeon)."]}}